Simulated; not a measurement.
{"material": "P-3m1 MgBe₂N₂(0001) on P6₃mc ZnO(11-20)", "family": "junctions of semiconductors and insulators", "design": {"substrate": "ZnO", "film": "MgBe2N2", "fit": 1}, "method": "One abrupt interface between two stoichiometric slabs in vacuum, at 0 K, with the film strained to the substrate. Indices are on the axes of each space group's standard setting. Each crystal was relaxed beforehand in r²SCAN+rVV10 in VASP. The learned potential PET-MAD ranked its faces and endings, and with D3 chose the arrangement, and but for magnetic metals and some other magnets set the film's thinning and inner displacements and each slab's far face, which DFT holds as they are. r²SCAN+rVV10 in our DFT code (PAW, 480 eV, dipole correction) relaxed up to 6 Å on each side of the interface, and the same atoms of each slab alone, for up to three pairs of endings. The values are those of the pair with the highest work of separation less the cost of its two cuts, which is the potential's less what the bare slabs gain in DFT. Band edges are those of the unstrained bulk crystals in HSE06, plus any spin–orbit shift from r²SCAN in VASP, lined up by the atoms' potentials in each slab's middle, and followed to the interface along any field there.", "check_against_measurements": {"summary": "The valence offsets were compared with published measurements on 103 pairs, whatever face was measured, and the conduction offsets on 40, many of them derived from measured gaps. They were 0.91 and 0.93 eV off (root mean square). Half of the valence offsets were within 0.38 eV, but 19 missed by over 1 eV, and the worst by 3.9 eV. Sorted afterwards, those with a face that is said to be made neutral by a partly filled plane, or with a warning of a field, did no better than predicting no change, and those with a gap of over 6 eV were about 1.2 eV off. The work and the dipole are unchecked. About a fifth of the library was added after this comparison: most of its magnets, ordered alloys and semimetals, every crystal of over 24 atoms, and those with Pr, Nd or a noble gas.", "properties": {"valence offset": {"bar": "missed, with a mean error in a change of 0.92 eV, against a bar of 0.35 and 1.76 for predicting no change", "least_change_taken_as_resolved": "0.95 eV"}, "conduction offset": {"bar": "missed, with a mean error in a change of 0.70 eV, against a bar of 0.35 and 1.42 for predicting no change", "least_change_taken_as_resolved": "0.95 eV"}}}, "warnings": ["Nothing tests how far the two crystals would react in time, or whether this interface could be grown. Other faces, endings or oxygen contents can give very different values."], "caution": "Some of these results are doubtful; see the notes after them.", "substrate": {"formula": "ZnO", "space_group": "P6_3mc", "lattice_lengths_A": [3.232, 3.232, 5.202], "face": "(11-20)", "cells_in_the_ending": 1, "outer_planes_before_relaxing": "Zn₂O₂, Zn₂O₂ at 1.6 Å", "on_the_relaxed_bare_face": "each element's outermost atom lies at a depth of 0.0 Å for O and 0.2 Å for Zn", "hse06_gap_eV": 2.52, "r2scan_rvv10_gap_without_spin_orbit_coupling_eV": 1.19, "spin_orbit_coupling_included": true, "bare_ionisation_energy_eV": 7.15, "bare_electron_affinity_eV": 4.63}, "film": {"formula": "MgBe2N2", "space_group": "P-3m1", "lattice_lengths_A": [2.937, 2.937, 5.053], "face": "(0001)", "cells_in_the_ending": 1, "outer_planes_before_relaxing": "Be, N at 0.5 Å, Mg at 1.9 Å", "on_the_relaxed_bare_face": "each element's outermost atom lies at a depth of 0.0 Å for Be, 0.3 Å for N and 1.8 Å for Mg", "note": "The lattice lengths are the unstrained crystal's, and the bare levels the strained film's.", "hse06_gap_eV": 5.43, "r2scan_rvv10_gap_without_spin_orbit_coupling_eV": 4.77, "spin_orbit_coupling_included": false, "bare_ionisation_energy_eV": 5.12, "bare_electron_affinity_eV": -0.31}, "fit": "4 cells of MgBe₂N₂(0001) on 1 of ZnO(11-20), with [1-100] along [0001], in 29.1 Å² and 136 atoms; the film is strained by +2.2% and −4.7% in the plane and +0.6% along its normal", "values": {"valence_offset_eV": 1.6, "conduction_offset_eV": 4.51, "work_of_separation_J_per_m2": 1.72, "shortest_distance_across_A": 1.65, "interface_dipole_eV": -0.43, "alignment": "staggered (type II), with the lower conduction edge in ZnO and the higher valence edge in MgBe₂N₂"}, "standard_errors": {"valence_offset_eV": 0.2, "conduction_offset_eV": 0.2, "interface_dipole_eV": 0.2}, "definitions": {"valence_offset_eV": "The film's valence edge less the substrate's.", "conduction_offset_eV": "The film's conduction edge less the substrate's.", "work_of_separation_J_per_m2": "The energy to part the interface into two relaxed slabs, with the film still strained.", "shortest_distance_across_A": "The shortest distance between an atom of the substrate and one of the film.", "interface_dipole_eV": "How far joining raises the film's levels against the substrate's, from where a common vacuum level puts them.", "standard_errors": "Rough allowances for tied endings, a field in a slab, charge in r²SCAN's bands or a semimetal's gap on the k-mesh. They aren't statistical, and leave out the method's own error."}, "search": ["the learned potential PET-MAD, with D3's dispersion, relaxed 32 placings, and has a work of separation of 1.92 J/m² for this one", "ZnO ends, before relaxing and in one cell of its face, in Zn₂O₂, Zn₂O₂ at 1.6 Å", "MgBe₂N₂ ends, before relaxing and in one cell of its face, in Be, N at 0.5 Å, Mg at 1.9 Å"], "other_endings": [], "bonding": "shortest distance across 1.65 Å (Be–O, the film's atom first); contacts within 1.17 times their covalent radii and 0.7 Å of both atoms' shortest: Be–O 6.9 per nm² at 1.65 Å, N–Zn 6.9 per nm² at 2.13 Å, Be–Zn 6.9 per nm² at 2.44 Å", "structure": {"cell_A": [[5.202, 0.0, 0.0], [0.0, 5.598, 0.0], [0.0, 0.0, 56.0]], "symbols": "Zn Zn O O Zn Zn O O Zn Zn O O Zn Zn O O Zn Zn O O Zn Zn O O Zn Zn O O Zn Zn O O Zn Zn O O Zn Zn O O Zn Zn O O Zn Zn O O Zn Zn O O Zn Zn O O Be N Mg N Be Be N Mg N Be Be N Mg N Be Be N Mg N Be Be N Mg N Be Be N Mg N Be Be N Mg N Be Be N Mg N Be Be N Mg N Be Be N Mg N Be Be N Mg N Be Be N Mg N Be Be N Mg N Be Be N Mg N Be Be N Mg N Be Be N Mg N Be", "substrate_atoms": 56, "positions_from_the_learned_potential_A": [[5.06, 0.71, 7.46], [2.47, 4.9, 7.47], [3.24, 0.98, 7.22], [0.64, 4.63, 7.22], [5.2, 3.69, 8.79], [2.6, 1.91, 8.79], [3.23, 3.76, 8.84], [0.63, 1.84, 8.84], [5.19, 0.92, 10.47], [2.59, 4.68, 10.47], [3.22, 0.95, 10.44], [0.62, 4.65, 10.44], [0.0, 3.73, 12.06], [2.6, 1.87, 12.06], [3.23, 3.73, 12.06], [0.63, 1.87, 12.06], [0.0, 0.93, 13.68], [2.6, 4.66, 13.68], [3.23, 0.93, 13.68], [0.63, 4.66, 13.68], [0.0, 3.73, 15.29], [2.6, 1.87, 15.29], [3.23, 3.73, 15.29], [0.63, 1.87, 15.29], [0.0, 0.93, 16.91], [2.6, 4.66, 16.91], [3.23, 0.93, 16.91], [0.63, 4.66, 16.91], [0.0, 3.73, 18.52], [2.6, 1.87, 18.52], [3.23, 3.73, 18.52], [0.63, 1.87, 18.52], [0.0, 0.93, 20.14], [2.6, 4.66, 20.14], [3.23, 0.93, 20.14], [0.63, 4.66, 20.14], [0.0, 3.73, 21.76], [2.6, 1.87, 21.76], [3.23, 3.73, 21.76], [0.63, 1.87, 21.76], [5.19, 0.93, 23.34], [2.59, 4.66, 23.34], [3.22, 0.93, 23.38], [0.62, 4.67, 23.38], [5.17, 3.73, 24.96], [2.57, 1.87, 24.95], [3.2, 3.73, 24.98], [0.6, 1.87, 24.98], [5.15, 0.93, 26.56], [2.55, 4.67, 26.56], [3.19, 0.92, 26.6], [0.59, 4.68, 26.6], [5.13, 3.73, 28.11], [2.53, 1.88, 28.11], [3.19, 3.71, 28.12], [0.59, 1.9, 28.12], [0.02, 3.5, 48.78], [0.89, 2.1, 48.43], [4.31, 2.1, 46.98], [5.13, 3.5, 45.57], [0.8, 2.1, 45.1], [5.12, 3.5, 43.8], [0.79, 2.1, 43.32], [4.25, 2.1, 41.92], [5.11, 3.5, 40.51], [0.78, 2.1, 40.03], [5.12, 3.5, 38.72], [0.79, 2.1, 38.24], [4.25, 2.1, 36.83], [5.11, 3.5, 35.43], [0.78, 2.1, 34.95], [5.11, 3.5, 33.65], [0.78, 2.11, 33.17], [4.21, 2.14, 31.72], [5.08, 3.53, 30.26], [0.57, 1.98, 29.74], [0.02, 0.7, 48.78], [0.89, 4.9, 48.43], [4.31, 4.9, 46.98], [5.13, 0.71, 45.57], [0.8, 4.9, 45.1], [5.12, 0.71, 43.8], [0.79, 4.9, 43.32], [4.25, 4.9, 41.92], [5.11, 0.71, 40.51], [0.78, 4.9, 40.03], [5.12, 0.71, 38.72], [0.79, 4.9, 38.24], [4.25, 4.9, 36.83], [5.11, 0.71, 35.43], [0.78, 4.9, 34.95], [5.09, 0.71, 33.64], [0.77, 4.9, 33.2], [4.18, 4.88, 31.8], [5.0, 0.67, 30.46], [0.72, 4.96, 30.09], [2.62, 4.9, 48.78], [3.49, 3.5, 48.43], [1.7, 3.5, 46.98], [2.53, 4.9, 45.57], [3.4, 3.5, 45.1], [2.52, 4.9, 43.8], [3.39, 3.5, 43.32], [1.65, 3.5, 41.92], [2.51, 4.9, 40.51], [3.38, 3.5, 40.03], [2.52, 4.9, 38.72], [3.39, 3.5, 38.24], [1.65, 3.5, 36.83], [2.51, 4.9, 35.43], [3.38, 3.5, 34.95], [2.49, 4.9, 33.64], [3.38, 3.5, 33.17], [1.61, 3.47, 31.72], [2.4, 4.94, 30.46], [3.17, 3.62, 29.74], [2.62, 2.1, 48.78], [3.49, 0.7, 48.43], [1.7, 0.7, 46.98], [2.53, 2.1, 45.57], [3.4, 0.71, 45.1], [2.52, 2.1, 43.8], [3.39, 0.7, 43.32], [1.65, 0.71, 41.92], [2.51, 2.1, 40.51], [3.38, 0.7, 40.03], [2.52, 2.1, 38.72], [3.39, 0.7, 38.24], [1.65, 0.71, 36.83], [2.51, 2.1, 35.43], [3.38, 0.7, 34.95], [2.51, 2.11, 33.65], [3.37, 0.71, 33.19], [1.58, 0.73, 31.8], [2.48, 2.07, 30.26], [3.32, 0.65, 30.09]], "relaxed_positions_A": [[5.06, 0.71, 7.46], [2.47, 4.9, 7.47], [3.24, 0.98, 7.22], [0.64, 4.63, 7.22], [5.2, 3.69, 8.79], [2.6, 1.91, 8.79], [3.23, 3.76, 8.84], [0.63, 1.84, 8.84], [5.19, 0.92, 10.47], [2.59, 4.68, 10.47], [3.22, 0.95, 10.44], [0.62, 4.65, 10.44], [0.0, 3.73, 12.06], [2.6, 1.87, 12.06], [3.23, 3.73, 12.06], [0.63, 1.87, 12.06], [0.0, 0.93, 13.68], [2.6, 4.66, 13.68], [3.23, 0.93, 13.68], [0.63, 4.66, 13.68], [0.0, 3.73, 15.29], [2.6, 1.87, 15.29], [3.23, 3.73, 15.29], [0.63, 1.87, 15.29], [0.0, 0.93, 16.91], [2.6, 4.66, 16.91], [3.23, 0.93, 16.91], [0.63, 4.66, 16.91], [0.0, 3.73, 18.52], [2.6, 1.87, 18.52], [3.23, 3.73, 18.52], [0.63, 1.87, 18.52], [0.0, 0.93, 20.14], [2.6, 4.66, 20.14], [3.23, 0.93, 20.14], [0.63, 4.66, 20.14], [0.0, 3.73, 21.76], [2.6, 1.87, 21.76], [3.23, 3.73, 21.76], [0.63, 1.87, 21.76], [5.19, 0.93, 23.36], [2.59, 4.67, 23.36], [3.21, 0.93, 23.37], [0.61, 4.67, 23.37], [5.17, 3.73, 24.97], [2.57, 1.87, 24.97], [3.2, 3.73, 24.97], [0.6, 1.87, 24.97], [5.16, 0.94, 26.58], [2.56, 4.67, 26.58], [3.2, 0.92, 26.59], [0.59, 4.68, 26.58], [5.16, 3.74, 28.13], [2.56, 1.86, 28.13], [3.22, 3.7, 28.1], [0.62, 1.9, 28.1], [0.04, 3.5, 48.81], [0.9, 2.1, 48.46], [4.32, 2.1, 47.01], [5.14, 3.5, 45.6], [0.81, 2.1, 45.13], [5.13, 3.5, 43.82], [0.8, 2.1, 43.35], [4.26, 2.1, 41.94], [5.12, 3.5, 40.54], [0.8, 2.1, 40.06], [5.13, 3.5, 38.74], [0.8, 2.1, 38.26], [4.26, 2.1, 36.86], [5.12, 3.5, 35.46], [0.8, 2.1, 34.98], [5.12, 3.5, 33.67], [0.79, 2.11, 33.19], [4.23, 2.13, 31.74], [5.09, 3.53, 30.25], [0.6, 1.98, 29.75], [0.04, 0.7, 48.81], [0.9, 4.9, 48.46], [4.32, 4.9, 47.01], [5.14, 0.7, 45.6], [0.81, 4.9, 45.13], [5.13, 0.7, 43.82], [0.8, 4.9, 43.35], [4.26, 4.9, 41.94], [5.12, 0.7, 40.54], [0.8, 4.9, 40.06], [5.13, 0.7, 38.74], [0.8, 4.9, 38.26], [4.26, 4.9, 36.86], [5.12, 0.7, 35.46], [0.8, 4.9, 34.98], [5.1, 0.7, 33.67], [0.78, 4.9, 33.21], [4.2, 4.88, 31.82], [5.02, 0.67, 30.46], [0.74, 4.96, 30.09], [2.64, 4.9, 48.81], [3.5, 3.5, 48.46], [1.72, 3.5, 47.01], [2.54, 4.9, 45.6], [3.41, 3.5, 45.13], [2.53, 4.9, 43.82], [3.4, 3.5, 43.35], [1.66, 3.5, 41.94], [2.52, 4.9, 40.54], [3.4, 3.5, 40.06], [2.53, 4.9, 38.74], [3.4, 3.5, 38.26], [1.66, 3.5, 36.86], [2.52, 4.9, 35.46], [3.4, 3.5, 34.98], [2.5, 4.9, 33.67], [3.39, 3.5, 33.19], [1.63, 3.47, 31.74], [2.41, 4.93, 30.46], [3.2, 3.62, 29.75], [2.64, 2.1, 48.81], [3.5, 0.7, 48.46], [1.72, 0.7, 47.01], [2.54, 2.1, 45.6], [3.41, 0.7, 45.13], [2.53, 2.1, 43.82], [3.4, 0.7, 43.35], [1.66, 0.7, 41.94], [2.52, 2.1, 40.54], [3.4, 0.7, 40.06], [2.53, 2.1, 38.74], [3.4, 0.7, 38.26], [1.66, 0.7, 36.86], [2.52, 2.1, 35.46], [3.4, 0.7, 34.98], [2.52, 2.1, 33.67], [3.38, 0.71, 33.21], [1.6, 0.72, 31.82], [2.49, 2.07, 30.25], [3.34, 0.64, 30.09]], "largest_force_eV_per_A": 0.064}, "notes_on_the_results": {"warnings": ["In r²SCAN's narrower gaps the two crystals' bands overlap, so charge that passes between them may make the offsets too small."]}, "run_times": ["structure search with the learned potential PET-MAD and D3 (136 atoms): 180 s on 16 vCPUs (Intel Xeon).", "r²SCAN+rVV10 potentials and edges of a bulk crystal in our DFT code, 2 runs (4 to 5 atoms): 4 s each on 16 vCPUs (AMD EPYC).", "HSE06 band edges of a bulk crystal in our DFT code, 2 runs (4 to 5 atoms): 5 to 13 s each on 16 vCPUs (AMD EPYC, Intel Xeon).", "r²SCAN+rVV10 relaxation of a slab in our DFT code, 3 runs (56 to 136 atoms): 58 to 417 s each on 16 vCPUs (AMD EPYC).", "r²SCAN+rVV10 single point of a slab in our DFT code, 3 runs (56 to 136 atoms): 19 to 91 s each on 16 vCPUs (AMD EPYC)."]}